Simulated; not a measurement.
{"formula": "V3AlC", "space_group": "Cmcm", "property": "orbital make-up of the electronic states", "method": {"name": "r²SCAN, with Löwdin's projections of the states", "program": "our DFT code", "known_error": "In our tests on 61 crystals, our DFT code and VASP agreed within 0.05 eV on a centre and 1 point on a share nine times in ten, but another choice of orbitals often changes a share by 10 to 60% of itself, and typically moves a centre by 0.1 eV, or by 0.3 for an early metal's d and 0.7 for a metal's p."}, "notes": ["Our DFT code projects the states on free atoms' orbitals, made orthogonal by Löwdin's method, and our own script averages over energy, so counts and shares are approximate.", "A shell's centre is the mean energy of the middle 80% of its filled states, over all its element's atoms, and its marks are the means around their 10% and 90% points. Its count includes its share of the bonds, so a formally empty shell has one too.", "Energies are from the Fermi level, and states are counted down to −17 eV. A shell may have gaps between its marks, so its centre is a mean and needn't be a level. Weight in a distant band can pull a mark far out, and the centre too.", "Densities of states are of both spins, and are converged to about 5%, except beside narrow peaks and in dips. Those at the Fermi level are averaged over about 0.1 eV, so beside a steep edge they take in its tail.", "The rest of the states lies in shells that aren't named, such as most elements' outer s, or in no orbital, as between the atoms. Most metals' empty p shells aren't projected on, so their neighbours' counts and shares take in part of that weight."], "caution": "The crystal's structure or ground state is in some doubt; see the notes after the results.", "structure": {"cell": {"a": 2.92, "b": 10.242, "c": 8.147}, "sites": [["V", "4c", 0, 0.0357, 0.25], ["V", "8f", 0, 0.3701, 0.0285], ["Al", "4c", 0, 0.7511, 0.25], ["C", "4a", 0, 0, 0]], "relaxed_in": "r²SCAN", "starting_structure": "a guess, made by putting other elements into a known structure and scaling its cell"}, "values": {"filled_shells": {"V 3d": {"electrons_per_atom": 3.9, "centre_eV": -2.15, "lower_mark_eV": -5.3, "upper_mark_eV": -0.5}, "Al 3p": {"electrons_per_atom": 2.5, "centre_eV": -2.97, "lower_mark_eV": -6.2, "upper_mark_eV": -1.3}, "C 2p": {"electrons_per_atom": 3.3, "centre_eV": -4.5, "lower_mark_eV": -5.9, "upper_mark_eV": -2.9}}, "states_at_the_fermi_level_per_eV_per_atom": 0.43, "mean_states_per_eV_per_atom_in_ranges_from_the_fermi_level": {"−1.5 to 0 eV": 0.68, "−0.3 to 0 eV": 0.49, "0 to 0.3 eV": 0.6, "0 to 1.5 eV": 0.98}, "shares_at_the_fermi_level_percent": {"V 3d": 91, "Al 3p": 3, "C 2p": 1, "the rest": 4}, "states_at_the_fermi_level_per_eV_per_atom_of_its_element": {"V 3d": 0.66, "Al 3p": 0.072, "C 2p": 0.032}}, "ground_state": {"method": "r²SCAN", "program": "our DFT code", "energy_above_hull_meV_per_atom": 68, "magnetic_order": "antiferromagnetic"}, "notes_on_the_results": {"notes": ["Within 1.5 eV of the Fermi level the density of states, per eV and atom and averaged over about 0.1 eV, is highest (1.27) at +1.00 eV. Within 1.5 eV of the Fermi level it is lowest (0.41) at −0.05 eV.", "The remaining notes are on the crystal's structure and ground state.", "Only some starts reach its moments, and DFT often gives such a metal moments that the real one lacks, so this one's may not be real."]}, "run_times": {"this_property": ["Our DFT code, r²SCAN single point with density of states (20 atoms, 240 k-points, 1,232-point k-mesh for the density of states, spin-polarised): 1.7 min on 16 vCPUs (AMD EPYC)."]}}